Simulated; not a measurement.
{"material": "Fm-3m La(100) on Fm-3m PbS(100)", "family": "metals on semiconductors and insulators", "design": {"substrate": "PbS", "film": "La Fm-3m", "fit": 1}, "method": "Our DFT code. r²SCAN+rVV10 with PAW at 480 eV and a dipole correction, on two stoichiometric slabs that meet at one interface, in vacuum. A metal's slab is about 12 Å thick, and another's about 18 to 22 Å, or less in the densest crystals. The learned potential PET-MAD, with D3, thins the strained film, relaxes each slab's far face, and searches the placings of a few stored endings. It moves a magnetic metal, and some other magnets, only as a whole, and those thin as a usual metal does. For up to three pairs of endings, DFT then relaxes up to 6 Å on each side of the interface, with the rest of the film rigid, and the same atoms of each slab alone. The values are those of the pair with the highest work of separation less the cost of its two cuts, which is the potential's less what the bare slabs gain in DFT. Band edges are the unstrained bulk crystals' in HSE06, plus spin–orbit shifts from r²SCAN in VASP where an element is as heavy as Cu (in a magnet, only with Se, Br, Te or I). They are lined up by the atoms' potentials in each slab's middle, and followed to the interface along any field there. Where a metal's carriers enter r²SCAN's own bands, they are read just behind the relaxed atoms. The crystals were relaxed once beforehand in VASP's r²SCAN+rVV10, and PET-MAD ranked their faces.", "check_against_measurements": {"summary": "The barriers were compared with published measurements on 249 pairs, whatever face was measured and with a pair's two barriers related by its measured gap, and were 0.45 eV off for electrons and 0.53 for holes (root mean square), with the largest misses on wide gaps. Their differences between two substrates under one metal beat predicting none, though for electrons only narrowly without the gaps of over 5 eV, but those between two metals on one substrate didn't: they were 0.44 eV off against 0.38, though 70% of those measured at 0.2 eV or more had the right sign. The works were compared with those of 62 pairs, mostly from liquid drops on ceramics or glass and then raised by 28% (the median by which the solid metals' calculated surface energies exceed their liquids' measured surface tensions), and were 0.76 J/m² too high on average, most of all on nitrides, SiC and diamond, and their differences were worse than predicting none (1.04 against 0.54 J/m²). The dipole is unchecked. Where two metals' barriers were calculated to differ by 0.65 eV or more, the measured difference was typically a third of that, so a ranking of metals is the calculation's, and may not hold in real contacts. The 25 electron barriers that were calculated at 0.6 eV or less, with 1.5 eV or more for holes, were 0.5 eV too low on average. About a fifth of the library was added after this comparison: most of its magnets, ordered alloys and semimetals, every crystal of over 24 atoms, and those with Pr, Nd or a noble gas. Eleven electron barriers with those metals, seven of them Cr's, were then 0.77 eV off, or 0.43 without Cr on BN, which was 2.2 eV too low. Three more were stopped unfinished.", "properties": {"electron barrier": {"bar": "missed, with an error in a change of substrate of 0.63 eV, against a bar of 0.40 and 1.31 for predicting no change", "least_change_taken_as_resolved": "0.65 eV"}, "hole barrier": {"bar": "missed, with an error in a change of substrate of 0.80 eV, against a bar of 0.40 and 1.71 for predicting no change", "least_change_taken_as_resolved": "0.8 eV"}}, "failed": {"a barrier's change between two metals on one substrate": "an error of 0.44 eV, against a bar of 0.40 and 0.38 for predicting no change", "work of separation": "an error in a change of 1.04 J/m², against a bar of 0.45 and 0.54 for predicting no change"}}, "known_limit": "Against measurements of liquid metals on crystals with a gap, this method's works of separation did worse than predicting no change. They are those of ideal, clean faces, and can be many times the measured ones, above all on diamond, SiC and nitrides. Our DFT code often warns that a k-mesh, which is shifted off Γ, lacks the crystal's symmetry. For 107 bulk crystals with that warning, the HSE06 gaps were within 0.1 eV of VASP's. Its effect on the slabs is untested.", "no_result": "In the learned potential PET-MAD the two crystals' atoms mix at once, so the search found no abrupt interface.", "run_times": ["HSE06 band edges of a bulk crystal in our DFT code (2 atoms): 8 s on 16 vCPUs (AMD EPYC).", "r²SCAN+rVV10 potentials and edges of a bulk crystal in our DFT code (2 atoms): 5 s on 16 vCPUs (AMD EPYC)."]}